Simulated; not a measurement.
{"series": "Paramagnetic pairs with Li on a site of Ga in β-Ga₂O₃, at the charge -2", "what_changes": "its partner (a small v is a vacancy)", "about": "These values are gathered from the members' own records, and the series may have further members that aren't given here. A pair of members is compared in the methods that have both. The methods disagree on it if two put it in opposite orders, each by more than any stated margin, and it's otherwise too close to tell if one is within that margin. Signs are counted likewise. A percentage is null where the mean size is within the margin. Agreement between methods doesn't show that they're right.", "quantities": [{"quantity": "the principal hyperfine coupling of ⁶⁹Ga, for the shell and along the axis where it's largest in HSE06, in MHz", "methods_and_checks": ["These are calculated by DFT in VASP, in HSE06, a dielectric-dependent PBE0, r²SCAN and PBEsol, all at HSE06's static structure, with no spin–orbit coupling. Even in the hybrids, a small isotropic part can be off by tens of per cent or more for that reason, as each record's tests on radicals show. Each cell has one k-point. For the same spin density a coupling goes as 1/S. Against measured couplings, HSE06's median error in size was 7% for nuclei other than transition-metal guests' own, which passed our check, and 39% for those, which missed it: d³ and d⁵ ions were too small, and the d⁷ and d⁸ ions of Co, Ni and Cu too large."], "members": [{"member": "Be_Ga, S = 1/2", "note": "on site 1 of Ga's 2 kinds (4 O at a mean 1.84 Å in the crystal) and site 2 of Ga's 2 kinds (6 O at a mean 2.00 Å in the crystal)", "HSE06": -99.5, "DD-PBE0": -99.3, "r²SCAN": -101.0, "PBEsol": -89.4}, {"member": "Ca_Ga, S = 1/2", "note": "on site 1 of Ga's 2 kinds (4 O at a mean 1.84 Å in the crystal) and site 2 of Ga's 2 kinds (6 O at a mean 2.00 Å in the crystal)", "HSE06": -86.7, "DD-PBE0": -86.2, "r²SCAN": -89.2, "PBEsol": -86.6}, {"member": "Fe_Ga, S = 5/2", "note": "on site 2 of Ga's 2 kinds (6 O at a mean 2.00 Å in the crystal) and site 2 of Ga's 2 kinds (6 O at a mean 2.00 Å in the crystal)", "HSE06": 16.5, "DD-PBE0": 16.2, "r²SCAN": 20.1, "PBEsol": 25.4}], "agreement": {"margin": 1.0, "all methods": {"on_each_member's_sign": {"agree": 3, "disagree": 0}, "on_each_pair's_order": {"agree": 3, "disagree": 0}}, "DD-PBE0 against HSE06": {"on_each_member's_sign": {"agree": 3, "disagree": 0}, "on_each_pair's_order": {"agree": 3, "disagree": 0}, "mean_difference": 0.133, "mean_absolute_difference_as_percent_of_the_mean_size": 0.5, "mean_absolute_difference_in_changes_between_members_as_percent_of_their_mean_size": 0.7}, "r²SCAN against HSE06": {"on_each_member's_sign": {"agree": 3, "disagree": 0}, "on_each_pair's_order": {"agree": 3, "disagree": 0}, "mean_difference": -0.133, "mean_absolute_difference_as_percent_of_the_mean_size": 3.7, "mean_absolute_difference_in_changes_between_members_as_percent_of_their_mean_size": 5.3}, "PBEsol against HSE06": {"on_each_member's_sign": {"agree": 3, "disagree": 0}, "on_each_pair's_order": {"agree": 3, "disagree": 0}, "mean_difference": 6.37, "mean_absolute_difference_as_percent_of_the_mean_size": 9.4, "mean_absolute_difference_in_changes_between_members_as_percent_of_their_mean_size": 8.6}}}, {"quantity": "the principal hyperfine coupling of ¹⁷O, for the shell and along the axis where it's largest in HSE06, in MHz", "methods_and_checks": ["These are calculated by DFT in VASP, in HSE06, a dielectric-dependent PBE0, r²SCAN and PBEsol, all at HSE06's static structure, with no spin–orbit coupling. Even in the hybrids, a small isotropic part can be off by tens of per cent or more for that reason, as each record's tests on radicals show. Each cell has one k-point. For the same spin density a coupling goes as 1/S. Against measured couplings, HSE06's median error in size was 7% for nuclei other than transition-metal guests' own, which passed our check, and 39% for those, which missed it: d³ and d⁵ ions were too small, and the d⁷ and d⁸ ions of Co, Ni and Cu too large."], "members": [{"member": "Be_Ga, S = 1/2", "note": "on site 1 of Ga's 2 kinds (4 O at a mean 1.84 Å in the crystal) and site 2 of Ga's 2 kinds (6 O at a mean 2.00 Å in the crystal)", "HSE06": -318.0, "DD-PBE0": -321.0, "r²SCAN": -345.0, "PBEsol": -224.0}, {"member": "Ca_Ga, S = 1/2", "note": "on site 1 of Ga's 2 kinds (4 O at a mean 1.84 Å in the crystal) and site 2 of Ga's 2 kinds (6 O at a mean 2.00 Å in the crystal)", "HSE06": -304.0, "DD-PBE0": -307.0, "r²SCAN": -340.0, "PBEsol": -226.0}, {"member": "Fe_Ga, S = 5/2", "note": "on site 2 of Ga's 2 kinds (6 O at a mean 2.00 Å in the crystal) and site 2 of Ga's 2 kinds (6 O at a mean 2.00 Å in the crystal)", "HSE06": -19.7, "DD-PBE0": -19.8, "r²SCAN": -22.6, "PBEsol": -17.4}], "agreement": {"margin": 1.0, "all methods": {"on_each_member's_sign": {"agree": 3, "disagree": 0}, "on_each_pair's_order": {"agree": 2, "disagree": 1}}, "DD-PBE0 against HSE06": {"on_each_member's_sign": {"agree": 3, "disagree": 0}, "on_each_pair's_order": {"agree": 3, "disagree": 0}, "mean_difference": -2.03, "mean_absolute_difference_as_percent_of_the_mean_size": 1.0, "mean_absolute_difference_in_changes_between_members_as_percent_of_their_mean_size": 1.0}, "r²SCAN against HSE06": {"on_each_member's_sign": {"agree": 3, "disagree": 0}, "on_each_pair's_order": {"agree": 3, "disagree": 0}, "mean_difference": -22.0, "mean_absolute_difference_as_percent_of_the_mean_size": 10.3, "mean_absolute_difference_in_changes_between_members_as_percent_of_their_mean_size": 11.1}, "PBEsol against HSE06": {"on_each_member's_sign": {"agree": 3, "disagree": 0}, "on_each_pair's_order": {"agree": 2, "disagree": 1}, "mean_difference": 58.1, "mean_absolute_difference_as_percent_of_the_mean_size": 27.2, "mean_absolute_difference_in_changes_between_members_as_percent_of_their_mean_size": 30.7}}}]}